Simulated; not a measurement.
{"film": "amorphous In–Ga–Zn oxide (In:Ga:Zn = 4:1:1)", "defect": "one added O", "series": "Added O atoms in amorphous In–Ga–Zn oxide (In:Ga:Zn = 4:1:1), from site to site", "method": "Plane-wave PAW DFT in our DFT code, at the one k-point (¼, ¼, ¼) and at the film's own fixed lattice. r²SCAN found the structures, with the middle of a smooth cutoff at 330 eV in the searches and then at 540 eV. HSE06, DD-PBE0 and HISS are single points at those structures, at 510 eV. DD-PBE0 has 1/ε∞ = 0.257 of exact exchange, by the film's calculated ε∞, and HISS is a double range-separated hybrid. An even number of electrons was relaxed without spin, and then tested for a lower magnetic state in r²SCAN, but in the hybrids only at a peroxide's saddles with a narrow gap. \"HSE06, relaxed\" is no single point, but has each structure converged again in HSE06. At each charge DFT relaxed starting structures about the site. Where a first round of those gave a form of the wanted sort, with an even number of electrons, a learned potential proposed more. The lowest form of that sort was taken, which needn't be the lowest in the cell. Where hops were searched, it then settled, step by step, into any lower minimum that it reaches with its charge kept, either over less than 0.2 eV or, if that minimum is no hop away, by a way no higher than its lowest hop. The film wasn't annealed about it. At −2 the added O is an oxide ion like the rest, and is taken to be the one that is left over when all O are matched to the perfect film's sites by the least movement. At 0 two O are bonded, as a peroxide. The first starts lay within about 3.5 Å of the chosen O, and were followed wherever they relaxed to. The charge −1, which has one hole within 4.2 Å of the added O, was searched from their forms. A single hole counts as trapped if two atoms have at least 0.45 of its spin in r²SCAN, by Hirshfeld's moments. r²SCAN tends to spread a hole, and to distort the film too little about it. It may find none where a hybrid would, and the hybrids' single points may bind one too weakly. That, or a missed form, would make the correlation energy U too low. So a hole was also relaxed in HSE06 directly, with the metals pushed back from one O near the defect, and the spin set there. It began from r²SCAN's lowest minimum, or from the form with no hole, and r²SCAN's starts may include its result. In \"HSE06, relaxed\", levels and comparisons between sites take the lower of the two forms, unless that hole went over 4.2 Å away. Where it's over 0.1 eV the lower, those comparisons leave out the other methods' values that involve this charge, as a film's means always do. They leave out those values in every method where HSE06's hole didn't stay at the defect, and r²SCAN's lies over 0.2 eV above one that spread or went elsewhere. A hop moves the defect by over 1.5 Å, or changes which anions are bonded to each other. It keeps its charge all the way, and in r²SCAN has a barrier back of at least 0.15 eV. Ways on which the charge leaves for a band weren't aimed at, and don't count. An oxide ion often moves by pushing on the next, so any O within 3 Å of it may make that move. But where the spare's own place moves no more than 1.5 Å, it's called a rearrangement, and isn't ranked among the ion's hops. A peroxide's paths were searched without spin, so a lower one on which its two holes part would be missed. A hop's barrier is r²SCAN's highest saddle over the start, with no zero-point energy or correction for images. Where it has several, those within 0.1 eV of that one were tested too, and some lower ones, as where its prefactor is large. So was every saddle at which a peroxide's bond is over 1.6 Å long, or shared with a third O, as the hybrids raise those. Its rate adds the waiting time over any of them that lengthens the wait by a quarter or more in some method. An untested one may still be the slowest. A rate is along that one way, and counts no time in any minimum but the start. A hop's end may fall further. A single hop may be undone, so these aren't the activation energies of diffusion. Climbing-image nudged elastic bands (NEBs) ran towards the likeliest neighbouring minima. A saddle was sought at each hump, and any that converged was relaxed down both sides, until saddles, or NEBs with no hump, joined the two ends, or a few rounds had run. The lowest hops found are given, with each sort of end in turn. Rates are from harmonic transition-state theory with quantum modes and no thermal expansion, times Skodje and Truhlar's tunnelling factor for a parabolic barrier. A prefactor is one saddle's rate divided by exp(−barrier/kT), so it includes the zero-point energy, which the barrier leaves out. Every method's rate has r²SCAN's prefactor, in which any other mode within 15 cm⁻¹ of zero counts as 15. The modes are the whole cell's, at the lower cutoff. Structures and charges are r²SCAN's. A way that was still unjoined after a few rounds of NEBs was dropped, unless those put it under every joined hop, in which case more were run. In, Ga and Zn count as bonded to O, F or N within 2.65, 2.35 and 2.5 Å, and to Cl within 0.35 more. Two anions are bonded within 2.1 Å, or 2.3 with Cl. A metal's count of O leaves out an added O₂. Its bond to O is broken or made if it passes that length by 0.15 Å on both sides.", "film's_making": "The film is modelled by 7 cubic, periodic and stoichiometric cells of 174 atoms, with no surface and no hydrogen of their own. A learned potential cooled each from a melt, at 10 K/ps from 1,900 to 700 K, at no pressure. 1 more of this film's cells was dropped for beginning to crystallise. r²SCAN relaxed the cells to zero pressure, though a cube keeps a shear stress of about 1 GPa, and aged them: it put a vacancy (neutral, and +2) or a proton at each O, or a hydride beside each metal atom, relaxed, undid that and relaxed again, and kept any form that was over 0.04 eV lower with no O–O or metal–metal bond. A wider search can still find lower ones. A sputtered or ALD film isn't made so, and its structure may differ.", "known_errors": "At 14 sites of seven such defects in two compositions, r²SCAN's search was repeated with about twice the starts and paths. Two, of F and Cl in an O's place, found lower starts and hadn't ended. Of the others' 14 lowest barriers, eight stayed within 0.05 eV, and six fell, by 3 to 23%, so a lower hop is often missed. Converged again in cells four times as large, in r²SCAN at the lower cutoff, 13 barriers moved by 0.06 eV (root mean square; 4% of their mean), and one of them by about 20%. Another, which moves 26 atoms, didn't converge there. At the same structures, 94 r²SCAN barriers, none of them O₂'s, differed in VASP by 0.05 eV (root mean square; 4% of their mean), and the oxide ion's by 9%. Against the RPA at the same structures, 131 barriers of F, Cl, N₂ and the oxide ion differed by 8% in r²SCAN, 4% in HSE06, 5% in DD-PBE0 and 14% in HISS (root mean squares, over their mean of 1.3 eV). But 31 of a peroxide were on average 5% under the RPA's in r²SCAN, and 28% over it in HSE06, 33% in DD-PBE0 and 55% in HISS. These defects' prefactors weren't tested, and nor was the harmonic approximation.", "lab_check": "We know of no measured barrier or rate that is surely this defect's, so these values are unchecked.", "cell": {"atoms": "In48 Ga12 Zn12 O102", "side_Å": 13.17, "film's_density_g/cm³": 6.37}, "site": "cell 6, site 170, an O that was chosen at random, apart from its cell's others, though its defect then led to a lower form of the cell", "charges": [{"charge": "−2", "start": {"it_is": "an oxide ion", "its_anions": [{"atom": "O", "its_metals_(and_how_many_O_each_has)": "Ga at 1.82 Å (4 O), Zn at 1.98 Å (5 O), In at 2.12 Å (5 O)", "Bader_charge_e": -1.3}]}, "other_charges'_lowest_forms,_with_electrons_at_the_conduction_edge": {"0": {"away_Å": 6.0, "over_this_start,_with_that_move_but_no_barrier_eV": {"r²SCAN": 1.9, "HSE06": 2.19, "DD-PBE0": 2.87, "HISS": 3.17, "HSE06, relaxed": 2.38}}, "−1": {"away_Å": 0.2, "over_this_start,_with_that_move_but_no_barrier_eV": {"r²SCAN": 1.13, "HSE06": 1.44, "DD-PBE0": 1.77, "HISS": 1.84, "HSE06, relaxed": 1.5}}}, "search": "22 relaxations at neighbouring places, 22 NEBs and 27 saddles, some of which may be the same", "hops": [{"hop": "the spare oxide ion moves on", "the_spare's_place_moves,_whichever_O_takes_it,_by_Å": 8.74, "saddles_on_the_way": 1, "film's_change": {"furthest_move": "O by 2.42 Å", "move_over_0.5_Å": "4 O, 1 Ga and 2 Zn", "bonds_broken": "2 In–O, 1 Ga–O and 2 Zn–O", "bonds_made": "2 In–O, 2 Ga–O and 2 Zn–O"}, "saddle": {"its_unstable_mode_moves_most": "O", "moving_O's_metals": "Ga at 1.88 Å (4 O), Ga at 2.13 Å (5 O), In at 2.18 Å (6 O), In at 2.52 Å (6 O)", "atoms_within_3.5_Å_of_the_moving_O_xyz": "O 0.00 0.00 0.00; Ga -0.44 -0.14 -1.83; Ga -1.95 -0.72 0.48; In 1.65 -1.39 0.28; In -0.36 2.50 -0.01; O -1.19 1.53 -1.65; O -1.59 -1.53 -1.39; O -1.61 -0.05 2.24; O 0.28 -2.46 1.44; O 0.98 2.21 1.68; O 2.83 -0.49 -1.06; Zn -0.54 1.64 2.79; O 2.15 -0.85 2.34; O 0.74 -0.12 -3.24; In 0.08 -1.10 3.14; Zn 2.56 2.16 0.56; O -3.39 0.44 0.23; O 1.57 2.94 -0.93; In -0.95 -3.36 -0.07", "imaginary_wavenumber_cm⁻¹": 89}, "end": {"it_is": "an oxide ion", "its_anions": [{"atom": "O", "its_metals_(and_how_many_O_each_has)": "In at 2.05 Å (5 O), In at 2.06 Å (5 O), In at 2.10 Å (5 O)", "Bader_charge_e": -1.28}]}, "end_over_the_start_eV": {"r²SCAN": 0.39, "HSE06": 0.39, "DD-PBE0": 0.39, "HISS": 0.39, "HSE06, relaxed": 0.39}, "barrier_eV": {"r²SCAN": 1.45, "HSE06": 1.6, "DD-PBE0": 1.62, "HISS": 1.87, "HSE06, relaxed": 1.64}, "barrier's_range_across_methods": {"eV": 0.42, "percent_of_their_mean": 26}, "zero-point_change_eV": -0.06, "rates": {"100 °C": {"prefactor_THz": 35.0, "log10_of_the_rate_per_second": {"r²SCAN": -6.0, "HSE06": -8.1, "DD-PBE0": -8.3, "HISS": -11.7, "HSE06, relaxed": -8.6}, "range_in_decades": 5.7}, "250 °C": {"prefactor_THz": 28.0, "log10_of_the_rate_per_second": {"r²SCAN": -0.5, "HSE06": -2.0, "DD-PBE0": -2.2, "HISS": -4.5, "HSE06, relaxed": -2.3}, "range_in_decades": 4.0}, "400 °C": {"prefactor_THz": 25.0, "log10_of_the_rate_per_second": {"r²SCAN": 2.6, "HSE06": 1.4, "DD-PBE0": 1.3, "HISS": -0.6, "HSE06, relaxed": 1.1}, "range_in_decades": 3.1}}}, {"hop": "the spare oxide ion moves on", "the_spare's_place_moves,_whichever_O_takes_it,_by_Å": 2.0, "saddles_on_the_way": 3, "film's_change": {"furthest_move": "O by 2.00 Å", "move_over_0.5_Å": "5 O, 2 Ga, 2 In and 1 Zn", "bonds_broken": "5 In–O, 3 Ga–O and 2 Zn–O", "bonds_made": "5 In–O, 4 Ga–O and 3 Zn–O"}, "saddle": {"its_unstable_mode_moves_most": "Ga", "moving_O's_metals": "Zn at 1.97 Å (5 O), Zn at 2.02 Å (4 O), In at 2.10 Å (6 O)", "atoms_within_3.5_Å_of_the_moving_O_xyz": "O 0.00 0.00 0.00; Zn 0.31 1.12 -1.58; Zn -1.77 -0.86 0.46; In 0.80 -1.83 -0.64; O 0.16 -1.10 -2.56; O -1.87 2.15 0.69; O -1.47 1.37 -2.37; Ga 2.48 1.61 0.96; O -1.38 -2.79 -0.09; Ga -2.57 1.51 -0.92; O 1.10 -2.60 1.34; O 2.74 -1.21 -1.20; O 2.22 0.46 2.29; O -2.21 -0.58 2.32; O -3.19 -0.23 -0.83; O 0.93 3.05 -1.15", "imaginary_wavenumber_cm⁻¹": 48}, "end": {"it_is": "an oxide ion", "its_anions": [{"atom": "O", "its_metals_(and_how_many_O_each_has)": "Ga at 1.85 Å (4 O), Zn at 2.03 Å (5 O), In at 2.07 Å (5 O)", "Bader_charge_e": -1.3}]}, "end_over_the_start_eV": {"r²SCAN": 0.67, "HSE06": 0.76, "DD-PBE0": 0.76, "HISS": 0.87, "HSE06, relaxed": 0.76}, "barrier_eV": {"r²SCAN": 1.72, "HSE06": 1.74, "DD-PBE0": 1.74, "HISS": 1.79, "HSE06, relaxed": 1.77}, "barrier's_range_across_methods": {"eV": 0.07, "percent_of_their_mean": 4}, "zero-point_change_eV": -0.01, "rates": {"100 °C": {"prefactor_THz": 5.4, "log10_of_the_rate_per_second": {"r²SCAN": -10.5, "HSE06": -10.7, "DD-PBE0": -10.8, "HISS": -11.4, "HSE06, relaxed": -11.1}, "range_in_decades": 1.0}, "250 °C": {"prefactor_THz": 5.6, "log10_of_the_rate_per_second": {"r²SCAN": -3.8, "HSE06": -4.0, "DD-PBE0": -4.0, "HISS": -4.5, "HSE06, relaxed": -4.3}, "range_in_decades": 0.7}, "400 °C": {"prefactor_THz": 5.7, "log10_of_the_rate_per_second": {"r²SCAN": -0.1, "HSE06": -0.3, "DD-PBE0": -0.3, "HISS": -0.6, "HSE06, relaxed": -0.5}, "range_in_decades": 0.5}}}], "barriers_of_the_other_hops_that_were_found,_in_r²SCAN_at_the_lower_cutoff_eV": [1.76, 1.82, 2.4], "notes": ["In r²SCAN, HSE06 and relaxed HSE06, another charge's lowest form lies under the top of every hop that was found, so it may sooner change its charge. Doing so in place may take more."]}, {"charge": "0", "start": {"it_is": "a peroxide ion", "bonds": ["O–O at 1.460 Å"], "its_anions": [{"atom": "O", "its_metals_(and_how_many_O_each_has)": "In at 2.12 Å (6 O), Ga at 2.18 Å (5 O)", "Bader_charge_e": -0.69}, {"atom": "O", "its_metals_(and_how_many_O_each_has)": "Zn at 1.97 Å (4 O), In at 2.12 Å (4 O)", "Bader_charge_e": -0.7}]}, "other_charges'_lowest_forms,_with_electrons_at_the_conduction_edge": {"−1": {"away_Å": 5.9, "over_this_start,_with_that_move_but_no_barrier_eV": {"r²SCAN": -0.78, "HSE06": -0.75, "DD-PBE0": -1.09, "HISS": -1.33, "HSE06, relaxed": -0.88}}, "−2": {"away_Å": 6.0, "over_this_start,_with_that_move_but_no_barrier_eV": {"r²SCAN": -1.9, "HSE06": -2.19, "DD-PBE0": -2.87, "HISS": -3.17, "HSE06, relaxed": -2.38}}}, "search": "36 relaxations at neighbouring places, 19 NEBs and 25 saddles, some of which may be the same", "hops": [{"hop": "the O–O bond passes to another pair of O", "saddles_on_the_way": 2, "film's_change": {"furthest_move": "O by 2.57 Å", "move_over_0.5_Å": "4 O", "bonds_broken": "1 In–O, 1 Ga–O and 2 Zn–O", "bonds_made": "3 In–O and 1 Zn–O"}, "saddle": {"its_unstable_mode_moves_most": "O", "bonds": ["O–O at 1.945 Å", "O–O at 2.023 Å"], "its_anions": [{"atom": "O", "its_metals_(and_how_many_O_each_has)": "Zn at 1.97 Å (4 O), In at 2.10 Å (4 O), In at 2.25 Å (6 O)", "Bader_charge_e": -1.02}, {"atom": "O", "its_metals_(and_how_many_O_each_has)": "In at 2.06 Å (5 O), In at 2.16 Å (6 O), In at 2.28 Å (6 O)", "Bader_charge_e": -1.05}, {"atom": "O", "its_metals_(and_how_many_O_each_has)": "In at 2.27 Å (6 O), In at 2.48 Å (5 O)", "Bader_charge_e": -0.68}], "moving_O's_metals": "In at 2.27 Å (6 O), In at 2.48 Å (5 O)", "atoms_within_3.5_Å_of_the_moving_O_xyz": "O 0.00 0.00 0.00; O -1.07 -0.54 -1.53; O 1.36 0.54 1.40; In 0.60 2.18 0.21; In 0.79 -1.37 1.91; Zn -1.88 1.21 -1.13; O 1.60 -2.69 0.44; In -2.50 -0.15 1.93; In 0.57 -0.73 -3.06; O -0.88 2.84 -1.18; O -1.19 -1.75 2.41; O -2.72 1.54 0.81; O 2.45 -0.59 -2.06; O 1.71 2.36 -1.84; O -0.21 2.80 2.04", "imaginary_wavenumber_cm⁻¹": 287}, "end": {"it_is": "a peroxide ion", "bonds": ["O–O at 1.543 Å"], "its_anions": [{"atom": "O", "its_metals_(and_how_many_O_each_has)": "In at 2.12 Å (5 O), In at 2.36 Å (6 O)", "Bader_charge_e": -0.72}, {"atom": "O", "its_metals_(and_how_many_O_each_has)": "In at 2.13 Å (5 O), In at 2.32 Å (5 O)", "Bader_charge_e": -0.73}]}, "end_over_the_start_eV": {"r²SCAN": 0.05, "HSE06": 0.05, "DD-PBE0": 0.04, "HISS": 0.03, "HSE06, relaxed": 0.02}, "barrier_eV": {"r²SCAN": 0.72, "HSE06": 1.14, "DD-PBE0": 1.16, "HISS": 1.45, "HSE06, relaxed": 1.13}, "barrier's_range_across_methods": {"eV": 0.73, "percent_of_their_mean": 65}, "zero-point_change_eV": -0.07, "rates": {"100 °C": {"prefactor_THz": 170.0, "log10_of_the_rate_per_second": {"r²SCAN": 4.5, "HSE06": -1.1, "DD-PBE0": -1.4, "HISS": -5.4, "HSE06, relaxed": -1.0}, "range_in_decades": 9.8}, "250 °C": {"prefactor_THz": 130.0, "log10_of_the_rate_per_second": {"r²SCAN": 7.2, "HSE06": 3.2, "DD-PBE0": 2.9, "HISS": 0.2, "HSE06, relaxed": 3.3}, "range_in_decades": 7.0}, "400 °C": {"prefactor_THz": 120.0, "log10_of_the_rate_per_second": {"r²SCAN": 8.7, "HSE06": 5.6, "DD-PBE0": 5.4, "HISS": 3.2, "HSE06, relaxed": 5.6}, "range_in_decades": 5.4}}}], "barriers_of_the_other_hops_that_were_found,_in_r²SCAN_at_the_lower_cutoff_eV": [1.13, 1.55, 1.61, 1.63, 1.65, 1.75], "notes": ["r²SCAN's search also met a minimum 0.15 eV under the start, with the defect 2.5 Å away and 7 of the atoms moved by over 0.5 Å.", "In r²SCAN, HSE06, DD-PBE0, HISS and relaxed HSE06, another charge's lowest form lies under the top of every hop that was found, so it may sooner change its charge in a film that has free electrons. Doing so in place may take more."]}], "note_on_the_runs": "A run of rough relaxations has up to four, with the time of all and the steps of the longest.", "run_times": ["rough r²SCAN relaxations of a search, in our DFT code, 15 runs (175 atoms): 223 to 1,527 s each on 4 vCPUs (AMD EPYC, Intel Xeon).", "rough r²SCAN bands, with their saddles and descents, in our DFT code, 41 runs (175 atoms): 455 to 4,798 s each on 4 vCPUs (AMD EPYC, Intel Xeon).", "r²SCAN saddle search and single point, in our DFT code, 3 runs (175 atoms): 297 to 457 s each on 8 vCPUs (AMD EPYC, Intel Xeon).", "single points in HSE06, DD-PBE0, HISS, with the search for lower states, in our DFT code, 6 runs (175 atoms): 774 to 1,419 s each on 16 vCPUs (AMD EPYC, Intel Xeon).", "HSE06 saddle search and single point, in our DFT code, 2 runs (175 atoms): 30 to 43 s each on one H100.", "r²SCAN relaxation and single point, in our DFT code, 3 runs (175 atoms): 275 to 319 s each on 8 vCPUs (AMD EPYC).", "HSE06 relaxation and single point, in our DFT code, 3 runs (175 atoms): 621 to 770 s each on 16 vCPUs (AMD EPYC, Intel Xeon).", "the whole cell's rough r²SCAN force constants, by finite differences, in our DFT code, 4 runs (175 atoms): 218 to 289 s each on one H100.", "HSE06 saddle search and single point, in our DFT code (175 atoms): 992 s on 16 vCPUs (AMD EPYC).", "the whole cell's rough r²SCAN force constants, by finite differences, in our DFT code (175 atoms): 12,841 s on 4 vCPUs (AMD EPYC)."]}